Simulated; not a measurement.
{"material": "amorphous Si₁₃Ga₅Se₅₉Te₂₃", "family": "chalcogenide glasses", "design": {"Ge": 0, "As": 0, "Sb": 0, "Si": 13, "Ga": 5, "chalcogens": {"Se": 72, "Te": 28}}, "nominal_atomic_percent": {"Si": 13, "Ga": 5, "Se": 59.04, "Te": 22.96}, "method": "One small cell of this glass, which a learned potential quenched from the melt. r²SCAN-D3 in the DFT code relaxed the atoms without spin, in a cell whose volume the potential had set, and HSE06 was run on the result. A gap lies between a cell's highest filled and lowest empty levels at Γ. The gap without tail states leaves about four orbitals per hundred atoms out of each band. The formation energy is from the elements' crystals, with no correction. The quench is many orders of magnitude faster than any real melt's, and the glass has no hydrogen or pores, so a deposited film may be denser or lighter. This composition may crystallise or unmix when it is really melted. In tests r²SCAN-D3 lowered the potential's resting cells by 20 to 75 meV/atom, so the potential's structures are approximate.", "check_against_measurements": "None of these values has been checked against measurements.", "atoms_in_the_cell": {"Ga": 4, "Se": 47, "Si": 11, "Te": 18}, "shows_crystalline_order": false, "formation_energy_ev_per_atom": -0.19, "r2scan_gap_ev": 1.003, "r2scan_gap_without_tail_states_ev": 1.382, "hse06_gap_ev": 1.395, "hse06_gap_without_tail_states_ev": 1.857, "relaxation": {"converged": true, "steps": 41, "energy_change_ev": -4.137, "largest_force_left_ev_per_angstrom": 0.05}, "structure_from_the_learned_potential": {"cubic_cell_side_angstrom": 13.744, "positions_angstrom": {"Ga": [[9.21, 2.766, 11.386], [8.734, 12.967, 10.992], [7.17, 11.981, 8.033], [13.053, 6.622, 2.407]], "Se": [[11.565, 8.286, 11.544], [13.286, 8.978, 2.737], [6.297, 2.259, 4.592], [11.365, 10.945, 0.503], [10.429, 10.734, 4.974], [6.449, 10.85, 5.775], [8.733, 10.62, 11.706], [12.578, 2.159, 5.365], [2.873, 1.108, 11.398], [8.943, 9.181, 1.884], [8.153, 7.124, 12.991], [12.527, 12.678, 7.469], [6.731, 7.476, 6.691], [10.334, 7.54, 4.85], [7.098, 3.705, 12.086], [8.68, 6.188, 9.533], [3.414, 8.687, 7.238], [1.201, 5.573, 1.254], [11.682, 5.404, 7.983], [9.307, 12.701, 8.67], [1.21, 3.591, 8.392], [8.037, 5.504, 3.224], [6.625, 8.792, 2.246], [5.314, 6.532, 10.317], [4.646, 6.321, 0.32], [2.849, 9.931, 3.902], [3.383, 9.998, 0.062], [1.69, 6.606, 4.888], [4.098, 4.457, 6.907], [6.254, 3.97, 7.758], [10.298, 2.58, 2.425], [13.612, 12.497, 4.112], [5.482, 0.168, 3.865], [9.872, 0.741, 12.456], [6.224, 10.223, 9.349], [13.351, 5.575, 4.547], [9.401, 2.615, 8.968], [2.944, 12.292, 5.82], [1.434, 2.03, 13.057], [7.512, 12.177, 1.052], [11.016, 4.394, 11.649], [2.642, 12.542, 11.874], [11.023, 6.202, 1.227], [5.435, 9.68, 12.632], [13.689, 9.405, 6.409], [12.31, 11.918, 10.939], [5.75, 0.137, 7.735]], "Si": [[13.563, 0.219, 5.89], [10.936, 10.434, 12.038], [6.223, 7.909, 0.163], [9.581, 7.123, 2.707], [0.967, 8.764, 4.46], [5.596, 9.342, 7.392], [7.278, 5.832, 11.31], [5.164, 12.806, 5.868], [6.658, 6.098, 8.521], [11.292, 3.718, 9.502], [12.547, 11.248, 5.684]], "Te": [[2.147, 0.832, 6.743], [9.525, 5.142, 5.304], [9.565, 13.179, 4.958], [12.478, 2.347, 1.157], [2.373, 11.785, 9.461], [0.708, 5.775, 12.542], [4.262, 3.788, 4.442], [2.572, 9.062, 9.642], [5.979, 0.213, 0.176], [13.252, 2.078, 9.522], [6.208, 0.019, 11.197], [0.306, 5.955, 8.815], [0.613, 2.38, 3.196], [3.332, 8.193, 1.896], [2.869, 1.923, 1.407], [9.459, 0.066, 2.27], [0.233, 8.493, 12.403], [13.082, 12.593, 13.303]]}}, "structure_relaxed_by_dft": {"cubic_cell_side_angstrom": 13.744, "positions_angstrom": {"Ga": [[9.107, 3.122, 10.995], [9.895, 12.698, 10.56], [7.082, 12.347, 8.337], [12.894, 6.544, 2.28]], "Se": [[11.738, 8.374, 11.163], [13.709, 8.706, 2.831], [6.782, 2.332, 4.417], [12.407, 10.636, 0.27], [10.447, 10.424, 5.196], [6.298, 11.19, 6.101], [9.156, 10.846, 11.887], [12.139, 1.77, 5.049], [3.486, 1.674, 12.363], [8.424, 9.096, 2.082], [7.748, 7.467, 12.971], [12.826, 12.627, 7.304], [6.403, 7.952, 6.761], [9.679, 6.891, 4.648], [6.96, 3.898, 11.694], [8.602, 6.678, 9.592], [3.165, 9.366, 7.797], [0.547, 4.94, 1.124], [12.312, 5.735, 8.46], [9.346, 12.902, 8.267], [1.547, 3.426, 8.3], [8.283, 5.089, 1.963], [6.104, 8.242, 2.52], [5.137, 6.788, 10.2], [4.51, 5.702, 0.312], [3.136, 8.841, 4.649], [2.675, 9.107, 0.74], [1.101, 5.943, 5.166], [4.518, 4.384, 6.641], [6.638, 4.385, 7.67], [9.797, 1.807, 1.971], [13.568, 12.061, 3.948], [5.337, 0.464, 4.06], [9.256, 0.859, 11.993], [6.2, 10.601, 9.721], [12.581, 5.304, 4.451], [9.9, 3.035, 8.699], [2.943, 12.432, 5.853], [1.324, 1.868, 13.306], [7.54, 12.163, 1.398], [11.01, 4.367, 11.852], [3.754, 13.159, 11.794], [11.093, 7.108, 0.883], [4.586, 9.281, 13.07], [13.528, 9.047, 6.545], [12.29, 12.154, 10.716], [5.719, 0.58, 7.902]], "Si": [[13.513, 0.031, 5.479], [11.361, 10.447, 11.963], [5.761, 7.564, 0.338], [9.397, 7.099, 2.37], [1.008, 8.215, 4.761], [5.421, 9.741, 7.807], [7.105, 6.112, 11.241], [5.073, 13.175, 6.094], [6.616, 6.507, 8.487], [11.701, 3.903, 9.729], [12.614, 10.965, 5.731]], "Te": [[2.017, 1.084, 5.808], [9.519, 4.363, 4.097], [9.596, 12.77, 4.856], [12.06, 3.206, 0.997], [2.396, 13.024, 9.587], [0.872, 5.571, 11.822], [5.319, 4.367, 4.225], [2.09, 10.367, 9.918], [6.206, 0.339, 0.651], [13.701, 2.297, 9.92], [6.679, 0.229, 11.654], [1.059, 5.917, 9.003], [13.667, 2.973, 3.274], [3.413, 7.198, 2.347], [1.344, 0.392, 1.686], [9.993, 13.039, 2.064], [0.294, 8.183, 12.456], [13.406, 12.98, 13.322]]}}, "run_times": ["a learned potential's quench at 0.5 K/ps in LAMMPS, 4 melts to a run, 4 runs (400 to 401 atoms): 6,462 to 7,007 s each on 4 vCPUs (AMD EPYC).", "a learned potential's quench of 6 small cells in LAMMPS (78 atoms): 236 s on 4 vCPUs (AMD EPYC).", "r²SCAN-D3 relaxation, 6 runs (78 to 80 atoms): 177 to 716 s each on 16 vCPUs (AMD EPYC, Intel Xeon).", "r²SCAN-D3 single point, 6 runs (78 to 80 atoms): 9 to 51 s each on 16 vCPUs (AMD EPYC, Intel Xeon).", "HSE06 single point, 6 runs (78 to 80 atoms): 25 to 68 s each on 16 vCPUs (AMD EPYC, Intel Xeon)."]}